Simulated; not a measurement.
{"step": "Ru(CH2C(CH)CH2)* → Ru* + CH2C(CH)CH2*", "face": "Ru(10-15)", "method": "r²SCAN+rVV10 single points in two plane-wave PAW programs, our DFT code and VASP 6.6.1 (at 600 eV, mostly on its GW or hard potentials, with real-space projectors and from a rough start in RPBE), on a saddle and the minima on its two sides, as rev-vdW-DF2 made them from a learned potential's path. They share the slab of 80 atoms, the k-mesh and the smearing. Both values are without spin, so that they can be compared. rev-vdW-DF2 found no moment at the saddle, though r²SCAN may have a lower, magnetic state. The minima needn't be the lowest states of the reactants and products, and a star marks what is adsorbed. This tests the programs, and says nothing of the functional's own error.", "bonded": {"before": "Ru to 5 Ru; C to 1 Ru (×3)", "top": "Ru to 5 Ru; C to 2 Ru (×3); C to 1 Ru", "after": "Ru to 5 Ru; C to 2 Ru (×2); C to 1 Ru (×2)"}, "top_above_the_minimum_before_it_eV": {"our DFT code": 0.597, "VASP": 0.596, "difference": "0.001 eV, 0.2% of their mean size"}, "top_above_the_minimum_after_it_eV": {"our DFT code": 0.062, "VASP": 0.063, "difference": "0.001 eV, of values near zero"}, "run_times": ["r²SCAN+rVV10 single point on a slab in our DFT code, with a search for lower electronic states, 3 runs (90 atoms): 230 to 324 s each on 16 vCPUs (AMD EPYC, Intel Xeon)."]}